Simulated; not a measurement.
{"subject": "Diffusion of B along the Σ5 (310)[001] symmetric tilt boundary of Cu (fcc)", "series": ["Solutes and the host's own atoms diffusing along the Σ5 (310)[001] symmetric tilt boundary of Cu (fcc), in which the moving element changes", "Diffusion of B along grain boundaries of Cu (fcc), in which the boundary changes", "Diffusion of B along the Σ5 (310)[001] symmetric tilt boundary of metals, in which the host changes"], "method": "Plane-wave PAW r²SCAN, at a cutoff of 450 eV, with no spin–orbit coupling, zero-point energy, tunnelling or entropy. The periodic cell has 160 sites and one defect, 9.1 Å from its images. Its size is fixed, as are the atoms at its second boundary, 11.6 Å away. The perfect crystal's cell has 108 sites, and meshes that are about as dense. A learned potential proposed the defect's forms and the hops between them, some of several atoms at once, within about 4.5 Å of the boundary. An optimiser of ours then relaxed on r²SCAN's forces the forms that might be lowest, and the forms and saddles of the lowest routes, aiming at 0.03 eV/Å, on 4 k-points and with a Gaussian smearing of 0.25 eV. Those runs had no spin. Hops in which atoms pass from site to site in a ring round the cell were left out. Each relaxed hop was traced from end to end, in steps that move no atom by more than about 1 Å, so a short one may have no points but its ends and its top. No frequencies were calculated. Each energy is a single point on 32 k-points, with a search for lower electronic states, extrapolated from a smearing of 0.15 eV. There the program solves a few k-points and interpolates to the rest, and the search's trials take a coarser mesh. The other methods are such single points on r²SCAN's deciding structures, on 32 k-points, scaled to their own volume of Cu: PBEsol (360 eV, lengths × 0.9964) and RPBE (360 eV, lengths × 1.0269). Lengths, charges and moments are r²SCAN's. A route is a chain of hops that carries B on without end, at least partly along the named direction, and its migration barrier is its highest point over that defect's lowest form. Each activation energy counts from the lowest state in its own cell, so where the boundary binds the mover it can have a higher one than the crystal and still carry more. An activation energy adds the cost of forming that defect from the lowest state of B in the same cell, with the host's atoms taken from or given to the perfect crystal. B was made to travel only as an interstitial.", "known_errors": "In random cases without a gap, a second search, twice as hard and on another potential, changed the easiest direction's value by 0.03 eV on average (2% of the mean value), and by over 0.1 eV in 4 of 32, and the other direction's by 0.02 eV on average (1% of the mean value), and by over 0.1 eV in 3 of 32. In tests, mostly of metals' grain boundaries, a new search in a cell of about twice the area changed the easiest direction's value by 0.15 eV on average (8% of the mean value), and by over 0.1 eV in 7 of 12, and the other direction's by 0.13 eV on average (6% of the mean value), and by over 0.1 eV in 3 of 11. One ordered boundary or interface at 0 K isn't a real one, which is more disordered and has many routes.", "lab_check": "This sort missed its lab check, of activation energies in metals. Differences between guests in one metal were off by 0.41 eV, or 148% of their measured size. Differences between metals' self-diffusion were off by 0.50 eV, or 54% of their measured size. Most guests' measurements are of the triple product, which includes segregation, and were compared with the route's top over the guest in the perfect crystal. The median of three of our higher-energy boundaries stood for a polycrystal. Each was taken in its easiest direction, though a real polycrystal needs the harder ones too.", "clean_boundary": {"method": "r²SCAN", "crystal": "fcc", "sigma": 5, "disorientation_deg": 36.87, "energy_J_m2": 0.972, "excess_volume_A": 0.33, "work_of_separation_J_m2": 2.82, "roomiest_hole_radius_A": 2.03, "roomiest_hole_radius_in_the_bulk_A": 1.79, "repeat_in_coincidence_cells": 1, "found_by": "A search of 1,189 trials on interatomic potentials, ranked by the learned PET-MAD, varied the grains' slide, the boundary's number of atoms and its repeat, at the crystal's composition. r²SCAN relaxed the lowest candidates, and this is the lowest of those that ended soundly, or the simplest that ties with it."}, "in_the_perfect_crystal": [{"defect": "B on a site", "searched": {"PET-MAD": {"starts": 5, "forms": 2}, "r²SCAN": {"forms": 2}}, "forms": [{"form": "A", "B": {"neighbours_A": {"Cu": [2.41, 2.41, 2.43, 2.44, 2.44, 2.46, 2.47, 2.49, 2.49, 2.5, 2.52, 2.53]}, "next_atom_beyond_those_A": 3.53, "Voronoi_volume_A3": 10.6, "from_the_nearest_Cu_site_A": 0.07, "Bader_charge_e": -0.37}, "over_the_lowest_form_eV": {"r²SCAN": 0.0}}], "lowest_form_over_the_lowest_state_of_B_here_eV": {"r²SCAN": 0.14, "PBEsol": 0.09, "RPBE": 0.42}}, {"defect": "B as an interstitial", "searched": {"PET-MAD": {"starts": 19, "forms": 1, "paths": 3}, "r²SCAN": {"forms": 1, "paths": 1}}, "forms": [{"form": "A", "B": {"neighbours_A": {"Cu": [1.94, 1.94, 1.94, 1.94, 1.94, 1.94]}, "next_atom_beyond_those_A": 3.11, "Voronoi_volume_A3": 7.3, "Bader_charge_e": -0.25}, "over_the_lowest_form_eV": {"r²SCAN": 0.0}}], "lowest_form_over_the_lowest_state_of_B_here_eV": {"r²SCAN": 0.0, "PBEsol": 0.0, "RPBE": 0.0}, "main_hops": [{"hop": 1, "between_forms": ["A", "A"], "atoms_that_move_A": [["B", 2.53]], "B_at_the_top": {"neighbours_A": {"Cu": [1.82, 1.82, 2.11, 2.12, 2.12, 2.12]}, "next_atom_beyond_those_A": 2.83, "Voronoi_volume_A3": 8.0, "Bader_charge_e": -0.16}, "top_over_its_two_ends_eV": {"r²SCAN": [0.96, 0.96]}, "top_over_the_lowest_form_eV": {"r²SCAN": 0.96}}], "lowest_route_in_any_direction": {"hops_in_a_repeat": 1, "repeat_A": 2.53, "highest_hop": 1, "migration_barrier_eV": {"r²SCAN": 0.96, "PBEsol": 0.98, "RPBE": 0.88}}}], "at_the_boundary": [{"defect": "B on a site", "searched": {"PET-MAD": {"starts": 25, "forms": 10}, "r²SCAN": {"forms": 2}}, "forms": [{"form": "A", "B": {"height_A": 0.0, "neighbours_A": {"Cu": [2.23, 2.23, 2.23, 2.23, 2.24, 2.24, 2.44, 2.44, 2.5, 2.51]}, "next_atom_beyond_those_A": 3.44, "Voronoi_volume_A3": 9.5, "from_the_nearest_Cu_site_A": 0.02, "Bader_charge_e": -0.4}, "over_the_lowest_form_eV": {"r²SCAN": 0.0}}, {"form": "B", "B": {"height_A": 1.36, "neighbours_A": {"Cu": [2.1, 2.1, 2.27, 2.28, 2.28, 2.28, 2.29, 2.34]}, "next_atom_beyond_those_A": 2.97, "Voronoi_volume_A3": 9.9, "from_the_nearest_Cu_site_A": 0.32, "Bader_charge_e": -0.34}, "over_the_lowest_form_eV": {"r²SCAN": 0.05}}], "lowest_form_over_the_lowest_state_of_B_here_eV": {"r²SCAN": 0.8, "PBEsol": 0.83, "RPBE": 0.79}}, {"defect": "B as an interstitial", "searched": {"PET-MAD": {"starts": 68, "forms": 18, "paths": 172}, "r²SCAN": {"forms": 6, "paths": 6, "further_tops_looked_at": 5}}, "forms": [{"form": "A", "B": {"height_A": 0.0, "neighbours_A": {"Cu": [2.1, 2.1, 2.16, 2.17, 2.17, 2.18, 2.18, 2.35, 2.36]}, "next_atom_beyond_those_A": 2.99, "Voronoi_volume_A3": 8.4, "Bader_charge_e": -0.36}, "over_the_lowest_form_eV": {"r²SCAN": 0.0}}, {"form": "B", "B": {"height_A": 1.33, "neighbours_A": {"Cu": [1.99, 2.09, 2.1, 2.1, 2.1]}, "next_atom_beyond_those_A": 2.41, "Voronoi_volume_A3": 8.5, "Bader_charge_e": -0.31}, "over_the_lowest_form_eV": {"r²SCAN": 0.56}}, {"form": "C", "B": {"height_A": 1.58, "neighbours_A": {"Cu": [2.06, 2.06, 2.07, 2.17, 2.17, 2.26, 2.26, 2.36, 2.63]}, "next_atom_beyond_those_A": 3.14, "Voronoi_volume_A3": 8.6, "Bader_charge_e": -0.34}, "host_atoms_well_off_their_sites": 2, "over_the_lowest_form_eV": {"r²SCAN": 0.79}}, {"form": "D", "B": {"height_A": 1.39, "neighbours_A": {"Cu": [2.08, 2.11, 2.19, 2.2, 2.23, 2.25, 2.29, 2.36, 2.51]}, "next_atom_beyond_those_A": 3.19, "Voronoi_volume_A3": 9.2, "Bader_charge_e": -0.35}, "host_atoms_well_off_their_sites": 1, "over_the_lowest_form_eV": {"r²SCAN": 0.89}}, {"form": "E", "B": {"height_A": 0.01, "neighbours_A": {"Cu": [1.95, 1.99, 2.0, 2.14, 2.15, 2.16, 2.16]}, "next_atom_beyond_those_A": 3.11, "Voronoi_volume_A3": 8.4, "Bader_charge_e": -0.28}, "host_atoms_well_off_their_sites": 1, "over_the_lowest_form_eV": {"r²SCAN": 0.98}}, {"form": "F", "B": {"height_A": 1.07, "neighbours_A": {"Cu": [1.96, 1.96, 1.98, 1.98, 2.14, 2.22, 2.35]}, "next_atom_beyond_those_A": 3.1, "Voronoi_volume_A3": 8.4, "Bader_charge_e": -0.25}, "over_the_lowest_form_eV": {"r²SCAN": 1.4}}], "lowest_form_over_the_lowest_state_of_B_here_eV": {"r²SCAN": 0.0, "PBEsol": 0.0, "RPBE": 0.0}, "main_hops": [{"hop": 1, "between_forms": ["D", "C"], "atoms_that_move_A": [["Cu", 1.14]], "Cu_at_the_top": {"height_A": 0.61, "neighbours_A": {"B": [2.17], "Cu": [2.34, 2.36, 2.45, 2.48, 2.51, 2.6]}, "next_atom_beyond_those_A": 2.98, "Voronoi_volume_A3": 12.7, "Bader_charge_e": 0.09}, "top_over_its_two_ends_eV": {"r²SCAN": [0.0, 0.11]}, "top_over_the_lowest_form_eV": {"r²SCAN": 0.9}}, {"hop": 2, "between_forms": ["A", "D"], "atoms_that_move_A": [["B", 2.24], ["Cu", 1.97]], "B_at_the_top": {"height_A": 0.81, "neighbours_A": {"Cu": [2.08, 2.09, 2.09, 2.09, 2.13, 2.28]}, "next_atom_beyond_those_A": 2.61, "Voronoi_volume_A3": 9.5, "Bader_charge_e": -0.26}, "top_over_its_two_ends_eV": {"r²SCAN": [1.07, 0.18]}, "top_over_the_lowest_form_eV": {"r²SCAN": 1.07}}, {"hop": 3, "between_forms": ["A", "B"], "atoms_that_move_A": [["B", 2.86]], "B_at_the_top": {"height_A": 1.07, "neighbours_A": {"Cu": [1.92, 1.94, 2.05, 2.06, 2.3, 2.34]}, "next_atom_beyond_those_A": 2.64, "Voronoi_volume_A3": 9.5, "Bader_charge_e": -0.21}, "top_over_its_two_ends_eV": {"r²SCAN": [1.19, 0.63]}, "top_over_the_lowest_form_eV": {"r²SCAN": 1.19}}, {"hop": 4, "between_forms": ["A", "E"], "atoms_that_move_A": [["B", 1.99], ["Cu", 1.17]], "B_at_the_top": {"height_A": 0.0, "neighbours_A": {"Cu": [1.97, 1.97, 1.99, 2.0, 2.0]}, "next_atom_beyond_those_A": 2.81, "Voronoi_volume_A3": 9.4, "Bader_charge_e": -0.16}, "top_over_its_two_ends_eV": {"r²SCAN": [1.29, 0.32]}, "top_over_the_lowest_form_eV": {"r²SCAN": 1.29}}, {"hop": 5, "between_forms": ["E", "F"], "atoms_that_move_A": [["B", 1.08]], "B_at_the_top": {"height_A": 0.79, "neighbours_A": {"Cu": [1.94, 1.94, 1.99, 2.0, 2.15, 2.41, 2.44]}, "next_atom_beyond_those_A": 2.94, "Voronoi_volume_A3": 8.7, "Bader_charge_e": -0.23}, "top_over_its_two_ends_eV": {"r²SCAN": [0.46, 0.05]}, "top_over_the_lowest_form_eV": {"r²SCAN": 1.44}}, {"hop": 6, "between_forms": ["B", "F"], "atoms_that_move_A": [["B", 3.02]], "B_at_the_top": {"height_A": 1.49, "neighbours_A": {"Cu": [1.96, 1.97, 1.97, 2.0, 2.01, 2.03]}, "next_atom_beyond_those_A": 2.81, "Voronoi_volume_A3": 8.3, "Bader_charge_e": -0.25}, "top_over_its_two_ends_eV": {"r²SCAN": [0.99, 0.15]}, "top_over_the_lowest_form_eV": {"r²SCAN": 1.55}}], "lowest_route_along_[001]": {"hops_in_a_repeat": 4, "repeat_A": {"[001]": 3.58, "[1-30]": 0.0}, "highest_hop": 2, "migration_barrier_eV": {"r²SCAN": 1.07, "PBEsol": 1.09, "RPBE": 0.96}}, "lowest_route_along_[1-30]": {"hops_in_a_repeat": 4, "repeat_A": {"[001]": 3.58, "[1-30]": 5.65}, "highest_hop": 6, "migration_barrier_eV": {"r²SCAN": 1.55, "PBEsol": 1.66, "RPBE": 1.28}}}], "result": {"in the perfect crystal": {"carried_in_r²SCAN_by": "B as an interstitial", "activation_energy_eV": {"r²SCAN": 0.96, "PBEsol": 0.98, "RPBE": 0.88}}, "along [001]": {"carried_in_r²SCAN_by": "B as an interstitial", "activation_energy_eV": {"r²SCAN": 1.07, "PBEsol": 1.09, "RPBE": 0.96}}, "along [1-30]": {"carried_in_r²SCAN_by": "B as an interstitial", "activation_energy_eV": {"r²SCAN": 1.55, "PBEsol": 1.66, "RPBE": 1.28}}, "segregation_energy_eV_negative_if_bound": {"r²SCAN": -1.65, "PBEsol": -1.72, "RPBE": -1.3}, "easiest_top_over_the_lowest_state_in_the_perfect_crystal_eV": {"r²SCAN": -0.58, "PBEsol": -0.63, "RPBE": -0.34}, "easiest_direction_less_the_perfect_crystal_eV": {"r²SCAN": 0.11, "PBEsol": 0.11, "RPBE": 0.08}, "agreement": "The methods agree on the sign. In r²SCAN, PBEsol and RPBE the activation energy is higher along the boundary. They span 0.03 eV, or 27% of the largest.", "with_the_segregation_energy_counted": {"about": "That difference plus the segregation energy is the change in the activation energy of the flux of B, while it's dilute and in equilibrium with the perfect crystal. A strongly bound one soon fills its sites, and then gains less.", "easiest_direction_less_the_perfect_crystal_eV": {"r²SCAN": -1.54, "PBEsol": -1.61, "RPBE": -1.22}, "agreement": "The methods agree on the sign. In r²SCAN, PBEsol and RPBE that flux has a lower activation energy along the boundary. They span 0.39 eV, or 24% of the largest."}, "log10_rates": {"about": "The common logarithm of (kT/h) exp(−E/kT), per second, with that activation energy as E. The prefactor is assumed, and entropies and correlation are left out, so it may be off by a few powers of ten.", "at_100_C": {"easiest direction": {"r²SCAN": -1.6, "PBEsol": -1.8, "RPBE": -0.1, "spread": 1.7}, "perfect crystal": {"r²SCAN": -0.1, "PBEsol": -0.3, "RPBE": 1.0, "spread": 1.3}}, "at_400_C": {"easiest direction": {"r²SCAN": 5.1, "PBEsol": 5.0, "RPBE": 6.0, "spread": 1.0}, "perfect crystal": {"r²SCAN": 6.0, "PBEsol": 5.8, "RPBE": 6.6, "spread": 0.8}}}}, "structures": {"of": "B as an interstitial, at the boundary, relaxed in r²SCAN", "cell_A": [[7.1513, 5.6536, 0.0], [-7.1513, 5.6536, 0.0], [0.0, 0.0, 23.2678]], "boundary_at_z_A": 11.63, "symbols": "Cu Cu Cu Cu Cu Cu Cu Cu Cu Cu Cu Cu Cu Cu Cu Cu Cu Cu Cu Cu Cu Cu Cu Cu Cu Cu Cu Cu Cu Cu Cu Cu Cu Cu Cu Cu Cu Cu Cu Cu Cu Cu Cu Cu Cu Cu Cu Cu Cu Cu Cu Cu Cu Cu Cu Cu Cu Cu Cu Cu Cu Cu Cu Cu Cu Cu Cu Cu Cu Cu Cu Cu Cu Cu Cu Cu Cu Cu Cu Cu Cu Cu Cu Cu Cu Cu Cu Cu Cu Cu Cu Cu Cu Cu Cu Cu Cu Cu Cu Cu Cu Cu Cu Cu Cu Cu Cu Cu Cu Cu Cu Cu Cu Cu Cu Cu Cu Cu Cu Cu Cu Cu Cu Cu Cu Cu Cu Cu Cu Cu Cu Cu Cu Cu Cu Cu Cu Cu Cu Cu Cu Cu Cu Cu Cu Cu Cu Cu Cu Cu Cu Cu Cu Cu Cu Cu Cu Cu Cu Cu B", "lowest_form_A": [[-0.89, 10.37, 0.0], [-2.68, 6.55, 0.0], [-2.68, 8.78, 1.15], [-0.89, 7.06, 1.56], [-0.89, 7.06, 21.7], [-2.68, 8.78, 22.12], [2.68, 4.71, 0.0], [0.89, 0.9, 0.0], [0.89, 3.13, 1.15], [2.68, 1.4, 1.56], [2.68, 1.4, 21.7], [0.89, 3.13, 22.12], [2.68, 10.37, 0.0], [0.89, 6.55, 0.0], [0.89, 8.78, 1.15], [2.68, 7.06, 1.56], [2.68, 7.06, 21.7], [0.89, 8.78, 22.12], [6.26, 10.37, 0.0], [4.47, 6.55, 0.0], [4.47, 8.78, 1.15], [6.26, 7.06, 1.56], [6.26, 7.06, 21.7], [4.47, 8.78, 22.12], [-2.68, 11.01, 2.1], [-0.89, 9.35, 2.7], [-2.68, 7.61, 3.29], [-0.9, 5.93, 3.83], [-2.68, 9.9, 4.38], [-0.89, 8.2, 4.96], [-2.68, 6.49, 5.54], [-0.88, 10.47, 6.07], [-2.68, 8.77, 6.64], [-0.88, 7.06, 7.22], [-2.68, 11.05, 7.76], [-0.87, 9.35, 8.31], [-2.68, 7.58, 8.86], [-0.88, 5.92, 9.51], [-2.68, 9.92, 9.92], [-0.93, 8.15, 10.47], [-2.68, 6.55, 11.62], [-1.02, 10.39, 11.63], [-0.93, 8.15, 12.8], [-2.68, 9.93, 13.35], [-0.88, 5.92, 13.75], [-2.68, 7.58, 14.41], [-0.87, 9.35, 14.96], [-2.68, 11.05, 15.51], [-0.88, 7.06, 16.04], [-2.68, 8.77, 16.62], [-0.89, 10.47, 17.19], [-2.68, 6.49, 17.73], [-0.89, 8.2, 18.3], [-2.68, 9.9, 18.88], [-0.9, 5.93, 19.44], [-2.68, 7.61, 19.98], [-0.89, 9.35, 20.57], [-2.68, 11.01, 21.17], [0.89, 5.36, 2.1], [2.68, 3.7, 2.7], [0.9, 1.96, 3.29], [2.69, 0.28, 3.83], [0.89, 4.24, 4.38], [2.68, 2.54, 4.96], [0.9, 0.84, 5.53], [2.68, 4.81, 6.07], [0.89, 3.11, 6.64], [2.68, 1.4, 7.22], [0.9, 5.37, 7.8], [2.67, 3.7, 8.31], [0.91, 1.96, 8.92], [2.67, 0.27, 9.51], [0.93, 4.25, 10.1], [2.72, 2.5, 10.47], [0.85, 0.9, 11.64], [2.82, 4.73, 11.63], [2.73, 2.5, 12.8], [0.94, 4.24, 13.17], [2.67, 0.27, 13.75], [0.92, 1.96, 14.34], [2.67, 3.7, 14.96], [0.9, 5.37, 15.47], [2.68, 1.4, 16.04], [0.89, 3.11, 16.62], [2.68, 4.81, 17.19], [0.9, 0.84, 17.74], [2.68, 2.54, 18.3], [0.89, 4.24, 18.89], [2.68, 0.28, 19.44], [0.9, 1.96, 19.98], [2.68, 3.7, 20.57], [0.89, 5.36, 21.17], [0.9, 11.01, 2.1], [2.68, 9.35, 2.7], [0.89, 7.61, 3.29], [2.68, 5.93, 3.82], [0.9, 9.89, 4.38], [2.68, 8.19, 4.96], [0.89, 6.49, 5.53], [2.68, 10.46, 6.09], [0.9, 8.76, 6.64], [2.68, 7.07, 7.23], [0.9, 11.02, 7.8], [2.67, 9.34, 8.34], [0.88, 7.61, 8.92], [2.67, 5.96, 9.52], [0.86, 9.9, 10.1], [2.66, 8.18, 10.48], [0.95, 6.54, 11.63], [2.67, 10.41, 11.63], [2.66, 8.18, 12.78], [0.86, 9.9, 13.17], [2.67, 5.96, 13.74], [0.88, 7.61, 14.34], [2.67, 9.34, 14.92], [0.9, 11.02, 15.47], [2.68, 7.06, 16.03], [0.9, 8.76, 16.62], [2.68, 10.46, 17.18], [0.9, 6.49, 17.74], [2.68, 8.19, 18.3], [0.9, 9.89, 18.89], [2.68, 5.93, 19.45], [0.89, 7.61, 19.98], [2.68, 9.35, 20.57], [0.9, 11.01, 21.17], [4.47, 11.01, 2.1], [6.26, 9.35, 2.7], [4.47, 7.61, 3.28], [6.26, 5.93, 3.82], [4.47, 9.89, 4.39], [6.26, 8.19, 4.96], [4.47, 6.5, 5.52], [6.26, 10.45, 6.09], [4.47, 8.75, 6.66], [6.27, 7.07, 7.23], [4.47, 11.0, 7.8], [6.27, 9.34, 8.34], [4.47, 7.6, 8.94], [6.27, 5.96, 9.52], [4.47, 9.9, 10.08], [6.29, 8.18, 10.48], [4.47, 6.71, 11.63], [6.27, 10.41, 11.63], [6.29, 8.18, 12.78], [4.47, 9.9, 13.19], [6.28, 5.96, 13.74], [4.47, 7.6, 14.33], [6.27, 9.34, 14.92], [4.47, 11.0, 15.47], [6.27, 7.07, 16.03], [4.47, 8.75, 16.6], [6.26, 10.46, 17.18], [4.47, 6.5, 17.75], [6.26, 8.19, 18.3], [4.47, 9.89, 18.88], [6.26, 5.93, 19.45], [4.47, 7.61, 19.98], [6.26, 9.35, 20.57], [4.47, 11.01, 21.17], [-2.68, 8.71, 11.64]], "top_of_the_easiest_route_A": [[-0.89, 10.37, 0.0], [-2.68, 6.55, 0.0], [-2.68, 8.78, 1.15], [-0.89, 7.06, 1.56], [-0.89, 7.06, 21.7], [-2.68, 8.78, 22.12], [2.68, 4.71, 0.0], [0.89, 0.9, 0.0], [0.89, 3.13, 1.15], [2.68, 1.4, 1.56], [2.68, 1.4, 21.7], [0.89, 3.13, 22.12], [2.68, 10.37, 0.0], [0.89, 6.55, 0.0], [0.89, 8.78, 1.15], [2.68, 7.06, 1.56], [2.68, 7.06, 21.7], [0.89, 8.78, 22.12], [6.26, 10.37, 0.0], [4.47, 6.55, 0.0], [4.47, 8.78, 1.15], [6.26, 7.06, 1.56], [6.26, 7.06, 21.7], [4.47, 8.78, 22.12], [-2.68, 11.02, 2.1], [-0.9, 9.36, 2.71], [-2.69, 7.63, 3.29], [-0.91, 5.96, 3.82], [-2.69, 9.92, 4.4], [-0.91, 8.23, 4.98], [-2.71, 6.54, 5.54], [-0.9, 10.49, 6.1], [-2.71, 8.8, 6.69], [-0.93, 7.12, 7.25], [-2.69, 11.07, 7.79], [-0.87, 9.4, 8.34], [-2.76, 7.7, 8.98], [-1.01, 6.04, 9.51], [-2.62, 10.0, 10.01], [-0.93, 8.22, 10.51], [-2.63, 6.55, 11.59], [-0.93, 10.38, 11.67], [-0.89, 8.1, 12.82], [-2.65, 9.86, 13.25], [-0.85, 5.87, 13.76], [-2.62, 7.54, 14.43], [-0.87, 9.28, 14.97], [-2.67, 10.98, 15.49], [-0.84, 7.0, 16.06], [-2.66, 8.72, 16.64], [-0.87, 10.43, 17.19], [-2.65, 6.46, 17.74], [-0.87, 8.16, 18.31], [-2.67, 9.87, 18.89], [-0.88, 5.91, 19.44], [-2.67, 7.59, 19.98], [-0.89, 9.34, 20.57], [-2.67, 11.0, 21.17], [0.89, 5.37, 2.09], [2.68, 3.71, 2.7], [0.88, 1.98, 3.29], [2.66, 0.3, 3.83], [0.88, 4.28, 4.38], [2.67, 2.58, 4.97], [0.88, 0.88, 5.54], [2.68, 4.84, 6.12], [0.88, 3.19, 6.62], [2.65, 1.47, 7.24], [0.88, 5.46, 7.74], [2.63, 3.73, 8.46], [0.8, 2.06, 8.76], [2.58, 0.54, 9.71], [0.8, 4.58, 9.97], [1.52, 2.59, 10.92], [0.87, 0.65, 12.02], [2.75, 4.64, 11.56], [2.89, 2.4, 12.77], [0.96, 4.16, 13.16], [2.74, 0.2, 13.81], [0.96, 1.9, 14.34], [2.72, 3.63, 14.93], [0.94, 5.3, 15.46], [2.71, 1.36, 16.06], [0.92, 3.06, 16.61], [2.7, 4.76, 17.19], [0.92, 0.8, 17.74], [2.7, 2.51, 18.31], [0.91, 4.21, 18.89], [2.7, 0.25, 19.45], [0.9, 1.94, 19.98], [2.69, 3.68, 20.57], [0.9, 5.35, 21.17], [0.88, 11.02, 2.1], [2.67, 9.37, 2.7], [0.88, 7.63, 3.29], [2.68, 5.95, 3.83], [0.88, 9.92, 4.39], [2.67, 8.23, 4.96], [0.88, 6.54, 5.52], [2.65, 10.5, 6.09], [0.89, 8.8, 6.67], [2.67, 7.12, 7.24], [0.89, 11.08, 7.83], [2.65, 9.43, 8.37], [0.88, 7.63, 8.96], [2.72, 6.03, 9.53], [0.9, 9.95, 10.11], [2.69, 8.21, 10.5], [0.94, 6.59, 11.67], [2.72, 10.36, 11.68], [2.72, 8.12, 12.8], [0.9, 9.78, 13.24], [2.7, 5.88, 13.7], [0.92, 7.54, 14.36], [2.72, 9.28, 14.95], [0.92, 10.97, 15.49], [2.71, 7.0, 16.03], [0.92, 8.72, 16.62], [2.71, 10.42, 17.19], [0.92, 6.45, 17.74], [2.7, 8.16, 18.3], [0.91, 9.87, 18.89], [2.7, 5.91, 19.45], [0.91, 7.59, 19.98], [2.69, 9.33, 20.56], [0.9, 11.0, 21.17], [4.46, 11.02, 2.1], [6.25, 9.37, 2.7], [4.46, 7.63, 3.29], [6.25, 5.96, 3.83], [4.45, 9.93, 4.38], [6.24, 8.24, 4.96], [4.44, 6.53, 5.53], [6.22, 10.53, 6.07], [4.43, 8.83, 6.65], [6.21, 7.11, 7.2], [4.39, 11.12, 7.82], [6.21, 9.45, 8.3], [4.47, 7.67, 8.91], [6.29, 6.01, 9.56], [4.43, 9.98, 10.05], [6.23, 8.27, 10.44], [4.46, 6.59, 11.62], [6.27, 10.41, 11.64], [6.32, 8.1, 12.75], [4.52, 9.83, 13.21], [6.27, 5.88, 13.8], [4.51, 7.55, 14.34], [6.31, 9.27, 14.92], [4.52, 10.95, 15.49], [6.29, 7.02, 16.05], [4.5, 8.71, 16.61], [6.29, 10.41, 17.18], [4.49, 6.46, 17.74], [6.28, 8.16, 18.31], [4.49, 9.86, 18.88], [6.27, 5.91, 19.45], [4.48, 7.59, 19.98], [6.26, 9.34, 20.56], [4.48, 11.0, 21.17], [-3.54, 8.32, 10.82]]}, "run_times": ["search for forms and paths on the learned potential PET-MAD, 10 runs (108 to 161 atoms): 2 to 397 s each on 8 vCPUs (AMD EPYC, Intel Xeon).", "search for forms and paths on the learned potential PET-MAD (161 atoms): 2,062 s on 16 vCPUs (AMD EPYC).", "force constants on the learned potential PET-MAD, from which DFT's optimiser starts, 6 runs (160 to 161 atoms): 50 to 177 s each on 8 vCPUs (AMD EPYC, Intel Xeon).", "r²SCAN relaxations of forms, paths and saddles in the DFT code, 7 runs (160 to 161 atoms): 11 to 85 s each on one H100.", "r²SCAN single point, with a search for lower electronic states, in the DFT code, 17 runs (108 to 161 atoms): 35 to 65 s each on one H100.", "PBEsol stresses of the perfect crystal, for its lattice, in the DFT code (1 atoms): 4 s on 16 vCPUs (AMD EPYC).", "PBEsol single point, with a search for lower electronic states, in the DFT code, 5 runs (160 to 161 atoms): 26 to 32 s each on one H100.", "RPBE stresses of the perfect crystal, for its lattice, in the DFT code (1 atoms): 5 s on 16 vCPUs (AMD EPYC).", "RPBE single point, with a search for lower electronic states, in the DFT code, 5 runs (160 to 161 atoms): 27 to 33 s each on one H100.", "r²SCAN single point, with a search for lower electronic states, in the DFT code, 2 runs (108 to 160 atoms): 371 to 796 s each on 16 vCPUs (AMD EPYC).", "PBEsol single point, with a search for lower electronic states, in the DFT code (160 atoms): 453 s on 16 vCPUs (AMD EPYC).", "RPBE single point, with a search for lower electronic states, in the DFT code (160 atoms): 482 s on 16 vCPUs (AMD EPYC).", "r²SCAN relaxations of forms, paths and saddles in the DFT code, 3 runs (108 to 109 atoms): 324 to 870 s each on 8 vCPUs (AMD EPYC 9755, Intel Xeon).", "PBEsol single point, with a search for lower electronic states, in the DFT code, 4 runs (108 to 109 atoms): 311 to 765 s each on 8 vCPUs (AMD EPYC, AMD EPYC 9755).", "RPBE single point, with a search for lower electronic states, in the DFT code, 4 runs (108 to 109 atoms): 339 to 686 s each on 8 vCPUs (AMD EPYC, AMD EPYC 9755)."]}